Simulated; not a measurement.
{"series": "Adsorption of ammonia and the primary amines, RNH2, on Si₀.₅Ge₀.₅(100)-(2×1), with one H on each dimer atom", "what_changes": "the group R", "about": "These values are gathered from the members' own records, and the series may have further members that aren't given here. A pair of members is compared in the methods that have both. The methods disagree on it if two put it in opposite orders, each by more than any stated margin, and it's otherwise too close to tell if one is within that margin. Signs are counted likewise. A percentage is null where the mean size is within the margin. Agreement between methods doesn't show that they're right.", "quantities": [{"quantity": "adsorption energy, in eV", "methods_and_checks": ["Plane-wave PAW DFT, with one adsorbate in a periodic slab's cell. A learned potential proposed the poses, r²SCAN+rVV10 relaxed the best, and the other functionals took its lowest structure, which they relaxed again on metals and left as it was elsewhere, so another form may be lower in them. Each value is for the lowest structure found in which the adsorbate stays whole, counted from the clean slab and the free adsorbate, and is negative for binding. A member that reacted in every start, or in effect in its lowest structure, is missing. Reactions weren't searched for and no barrier was calculated, so a member with no remark on a lower product may be only metastable too. Members can also differ in their cell, as each one's coverage shows, and unlike surfaces in their slab's thickness and in how fully they're ended."], "members": [{"member": "NH3", "note": "0.8 per nm²; no bond to the surface; its class is unchecked against measurements", "r²SCAN+rVV10": -0.27, "rev-vdW-DF2": -0.25, "RPBE-D3": -0.24, "HSE06-D3": -0.28, "ωB97M-V": -0.32}, {"member": "MeNH2", "note": "0.8 per nm²; no bond to the surface; its class is unchecked against measurements", "r²SCAN+rVV10": -0.31, "rev-vdW-DF2": -0.28, "RPBE-D3": -0.27, "HSE06-D3": -0.33, "ωB97M-V": -0.37}, {"member": "EtNH2", "note": "0.8 per nm²; no bond to the surface; its class is unchecked against measurements", "r²SCAN+rVV10": -0.33, "rev-vdW-DF2": -0.3, "RPBE-D3": -0.3, "HSE06-D3": -0.37, "ωB97M-V": -0.4}, {"member": "BuNH2", "note": "0.8 per nm²; no bond to the surface; its class is unchecked against measurements", "r²SCAN+rVV10": -0.41, "rev-vdW-DF2": -0.39, "RPBE-D3": -0.38, "HSE06-D3": -0.45, "ωB97M-V": -0.49}, {"member": "tBuNH2", "note": "0.8 per nm²; no bond to the surface; its class is unchecked against measurements", "r²SCAN+rVV10": -0.35, "rev-vdW-DF2": -0.33, "RPBE-D3": -0.33, "HSE06-D3": -0.42, "ωB97M-V": -0.42}, {"member": "aniline", "note": "0.8 per nm²; no bond to the surface; its class is unchecked against measurements", "r²SCAN+rVV10": -0.4, "rev-vdW-DF2": -0.39, "RPBE-D3": -0.41, "HSE06-D3": -0.51, "ωB97M-V": -0.49}], "agreement": {"margin": 0.05, "all methods": {"on_each_member's_sign": {"agree": 6, "disagree": 0}, "on_each_pair's_order": {"agree": 7, "disagree": 0, "too_close_to_tell": 8}}, "rev-vdW-DF2 against r²SCAN+rVV10": {"on_each_member's_sign": {"agree": 6, "disagree": 0}, "on_each_pair's_order": {"agree": 8, "disagree": 0, "too_close_to_tell": 7}, "mean_difference": 0.0217, "mean_absolute_difference_as_percent_of_the_mean_size": 6.3, "mean_absolute_difference_in_changes_between_members_as_percent_of_their_mean_size": 13.1}, "RPBE-D3 against r²SCAN+rVV10": {"on_each_member's_sign": {"agree": 6, "disagree": 0}, "on_each_pair's_order": {"agree": 8, "disagree": 0, "too_close_to_tell": 7}, "mean_difference": 0.0233, "mean_absolute_difference_as_percent_of_the_mean_size": 7.7, "mean_absolute_difference_in_changes_between_members_as_percent_of_their_mean_size": 28.3}, "HSE06-D3 against r²SCAN+rVV10": {"on_each_member's_sign": {"agree": 6, "disagree": 0}, "on_each_pair's_order": {"agree": 8, "disagree": 0, "too_close_to_tell": 7}, "mean_difference": -0.0483, "mean_absolute_difference_as_percent_of_the_mean_size": 14.0, "mean_absolute_difference_in_changes_between_members_as_percent_of_their_mean_size": 65.7}, "ωB97M-V against r²SCAN+rVV10": {"on_each_member's_sign": {"agree": 6, "disagree": 0}, "on_each_pair's_order": {"agree": 9, "disagree": 0, "too_close_to_tell": 6}, "mean_difference": -0.07, "mean_absolute_difference_as_percent_of_the_mean_size": 20.3, "mean_absolute_difference_in_changes_between_members_as_percent_of_their_mean_size": 26.3}}}]}